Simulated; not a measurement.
{"formula": "Ir3Ga4", "space_group": "R-3m", "property": "plasma frequency and Fermi velocity", "method": {"name": "r²SCAN", "program": "The DFT code and BoltzTraP2 26.3.1", "known_error": "In our tests on 28 metals, its plasma frequencies missed the measured ones by 13% in the median and were mostly too high, most of all in the magnets Fe and FeSn, at 1.7 and 2.6 times the measured."}, "notes": ["BoltzTraP2 interpolated the bands from 213 irreducible k-points. The sums over the Fermi surface are at 300 K, without spin–orbit coupling. The plasma frequency is Drude's, unscreened. All electrons are taken to have one mean free path λ, which isn't calculated. Correlations that make electrons heavier are left out."], "structure": {"cell": {"a": 4.238, "c": 20.368}, "sites": [["Ir", "3a", 0, 0, 0], ["Ir", "6c", 0, 0, 0.2533], ["Ga", "6c", 0, 0, 0.1304], ["Ga", "6c", 0, 0, 0.3843]], "relaxed_in": "r²SCAN", "starting_structure": "a guess, made by putting other elements into a known structure and scaling its cell"}, "values": {"plasma_frequency_eV": 5.32, "rms_fermi_velocity_1e5_m_per_s": 6.06, "resistivity_times_mean_free_path_1e-16_ohm_m2": 11.6, "lowest_plasma_frequency_eV": 3.84, "highest_plasma_frequency_eV": 5.93, "resistivity_times_mean_free_path_along_best_axis_1e-16_ohm_m2": 9.28, "resistivity_times_mean_free_path_along_worst_axis_1e-16_ohm_m2": 22.6}, "ground_state": {"method": "r²SCAN", "program": "dft", "energy_above_hull_meV_per_atom": 42, "magnetic_order": "none"}, "notes_on_the_results": {"notes": ["The plasma frequency is 5.93 eV in the ab plane and 3.84 along c, with a root mean square of 5.32. On their own k-mesh, these sums have 0.45 states per eV and atom at the Fermi level.", "The resistivity times λ is 9.28 × 10⁻¹⁶ Ω m² in the ab plane and 22.6 along c, with a harmonic mean of 11.6."]}, "run_times": {"this_property": ["r²SCAN single point with band energies, 2 runs (7 atoms, 500 k-points): 13 s (bands at 98 k-points) and 16 s (bands at 213 k-points) on 4 vCPUs (AMD EPYC).", "r²SCAN single point with band energies (7 atoms, 500 k-points, bands at 320 k-points): 10 s on 16 vCPUs (AMD EPYC).", "BoltzTraP2, band interpolation and Boltzmann transport, 2 runs (7 atoms, 6 bands): 10 s (213 irreducible k-points) and 12 s (98 irreducible k-points) on 4 vCPUs (AMD EPYC).", "Together these used 6.1 vCPU-minutes."]}}